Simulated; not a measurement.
{"property": "how strain changes a point defect's energies", "host": "crystalline InGaZnO4 with Ga and Zn ordered", "formula": "InGaZnO4", "defect": "In on a site of Ga", "symbol": "In_Ga", "method": "Plane-wave PAW DFT, in a supercell of 168 sites with one k-point away from Γ, Gaussian smearing of 0.01 eV and no symmetry, at 0 K and without vibrations, dispersion or spin–orbit coupling. Each charge starts from its own lowest site, structure and spin, which a search of many sites, rebonded shapes and random moves had found in r²SCAN and HSE06, without strain. HSE06 relaxed the atoms to 0.005 eV/Å without strain, and to 0.01 at each strain of the series. DD-r²SCAN and r²SCAN each moved the atoms again, without strain. Each method has its own lattice and elastic constants, and its cutoff's middle is 510 eV in HSE06, 570 eV in DD-r²SCAN and 570 eV in r²SCAN. DD-r²SCAN is a dielectric-dependent global hybrid on r²SCAN, whose 24.7% of exact exchange is the inverse of r²SCAN's optical permittivity. Each relaxed cell was searched for lower electronic states. A strained one starts from the unstrained structure and magnetic order, so another form may come lower under strain. Dipoles come from the stress less the perfect supercell's, averaged over the defect's own symmetry.", "known_error": "Against measurements, and as a share of their mean size, HSE06 missed the volumes of 12 dopants in Si, Ge, GaAs and diamond by 20% on average, the pressure shifts of 16 levels in Si, Ge, GaAs and InP by 19%, and the traceless dipoles of 6 defects in Si and diamond by 26%, with every clear sign right. Most of those levels' shifts are largely the band's own. No other host was checked, and so no oxide or nitride.", "definitions": "Strain and stress are positive in tension. The conventional cell's a lies along x and its b in the plane of x and y, and tensors are listed as xx, yy, zz, yz, xz and xy. The elastic dipole is minus the formation energy's slope in the strain, with the atoms' chemical potentials fixed. The relaxation volume is that energy's slope in the pressure, where 1 Å³ is 6.24 meV/GPa. It's the crystal's change of volume at a fixed number of sites. An atom's listed neighbours are only its nearest, and may leave out bonds that are over about a tenth longer. Under biaxial strain the crystal is a film on the named plane with a free face, and under uniaxial stress a bar along the named direction with free sides, both by linear elasticity. The values hold only for the printed form and its copies under the host's symmetry. Any form on an unlike site or along an unlike bond wasn't strained, though it can lie close in energy and have slopes of the other sign.", "notes": [], "host_crystal": {"space_group": "P2/m", "a_b_c_Å": {"HSE06": [5.751, 3.292, 8.862], "DD-r²SCAN": [5.718, 3.272, 8.774], "r²SCAN": [5.758, 3.296, 8.828]}, "β_in_HSE06_degrees": 103.1, "volume_per_atom_Å3": {"HSE06": 11.67, "DD-r²SCAN": 11.42, "r²SCAN": 11.65}, "bulk_modulus_GPa": {"HSE06": 171, "DD-r²SCAN": 189, "r²SCAN": 176}, "elastic_constants_in_HSE06_GPa": {"C11": 278, "C12": 146, "C13": 133, "C15": 8, "C22": 283, "C23": 132, "C25": -10, "C33": 206, "C35": 2, "C44": 73, "C46": -11, "C55": 71, "C66": 66}, "band_gap_eV": {"HSE06": 3.03, "DD-r²SCAN": 4.2, "r²SCAN": 1.79}, "gap_under_pressure_meV_per_GPa": {"HSE06": 23.1, "DD-r²SCAN": 23.0, "r²SCAN": 19.7}}, "states": [{"charge": 0, "net_spin_μB": 0, "structure_in_HSE06": {"point_group_within_0.1_Å": "m", "in_words": "One In has 5 O at 2.06 to 2.22 Å, and lies on a site of Ga, which in the perfect crystal has 5 neighbours at a mean 1.95 Å.", "nearest_atoms_Å": ["In 0.00 0.00 0.00", "O -2.02 0.00 -0.38", "O 0.99 1.80 -0.25", "O 0.99 -1.80 -0.25", "O -0.01 0.00 2.08", "O -0.04 0.00 -2.22"]}, "Bader_charges_and_volumes_in_HSE06": "In +1.94 e and 12.7 Å³; the perfect host's Ga +1.99 e and 8.0 Å³; the perfect host's In +1.98 e and 11.6 Å³; the perfect host's O -1.33 e and 13.1 Å³; the perfect host's Zn +1.35 e and 9.8 Å³", "elastic_dipole_eV": {"HSE06": [8.6, 9.9, 9.8, 0.0, 0.6, 0.0], "DD-r²SCAN": [9.2, 10.6, 10.6, 0.0, 0.6, 0.0], "r²SCAN": [8.7, 10.0, 10.1, 0.0, 0.5, 0.0]}, "relaxation_volume_Å3": {"HSE06": 8.9, "DD-r²SCAN": 8.7, "r²SCAN": 8.8}, "slopes_of_the_formation_energy": {"meV_per_%_of_biaxial_strain": {"(0 0 1)": {"HSE06": -59, "DD-r²SCAN": -69, "r²SCAN": -63}}, "meV_per_%_of_strain_under_uniaxial_stress": {"[1 0 0]": {"HSE06": -11, "DD-r²SCAN": -12, "r²SCAN": -11}}}}], "agreement_of_the_methods": "Each of the defect's volumes and slopes has 3 methods. Of the 3 that aren't close to zero, they agree on every sign, and their range is a median 10% of the largest size.", "series_in_HSE06": {"hydrostatic_pressure": {"volume_change_%": [-1.5, 0.0, 1.5], "pressure_GPa": [2.68, 0.0, -2.45], "band_gap_eV": [3.092, 3.032, 2.974], "charge_0": {"change_in_formation_energy_meV": [146, 0, -141], "mean_distance_from_In_to_its_5_nearest_O_Å": [2.09, 2.099, 2.109]}}, "biaxial_strain_on_(0 0 1)": {"strain_%": [-2.0, -1.0, 0.0, 1.0, 2.0], "stress_GPa": [-5.47, -2.64, 0.0, 2.47, 4.77], "volume_change_per_unit_strain": 0.71, "band_gap_eV": [3.303, 3.166, 3.032, 2.904, 2.783], "charge_0": {"change_in_formation_energy_meV": [146, 66, 0, -53, -94], "mean_distance_from_In_to_its_5_nearest_O_Å": [2.098, 2.098, 2.099, 2.1, 2.102]}}, "uniaxial_stress_along_[1 0 0]": {"strain_%": [-1.0, 0.0, 1.0], "stress_GPa": [-1.73, 0.0, 1.7], "volume_change_per_unit_strain": 0.24, "band_gap_eV": [3.063, 3.032, 3.002], "charge_0": {"change_in_formation_energy_meV": [11, 0, -10], "mean_distance_from_In_to_its_5_nearest_O_Å": [2.099, 2.099, 2.099]}}}, "run_times": ["HSE06 relaxation and search for lower states of the perfect supercell, in the DFT code (168 atoms): 39 s on one H100.", "HSE06 relaxation and search for lower states, in the DFT code (168 atoms): 33 s on one H100.", "HSE06 relaxations and searches for lower states under strain of the perfect supercell, in the DFT code, 3 runs (168 atoms): 62 to 110 s each on one H200.", "HSE06 relaxations and searches for lower states under strain, in the DFT code (168 atoms): 229 s on one H100.", "DD-r²SCAN relaxation and search for lower states of the perfect supercell, in the DFT code (168 atoms): 48 s on one H200.", "DD-r²SCAN relaxation and search for lower states, in the DFT code (168 atoms): 46 s on one H100.", "r²SCAN relaxation and search for lower states of the perfect supercell, in the DFT code (168 atoms): 88 s on 16 vCPUs (AMD EPYC).", "r²SCAN relaxation and search for lower states, in the DFT code (168 atoms): 127 s on 16 vCPUs (AMD EPYC)."]}